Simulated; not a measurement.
{"series": "Adsorption of the hydrogen halides on fluorinated bixbyite In₂O₃(111), with 10.1 F per nm²", "what_changes": "the halogen", "about": "These values are gathered from the members' own records, and the series may have further members that aren't given here. A pair of members is compared in the methods that have both. The methods disagree on it if two put it in opposite orders, each by more than any stated margin, and it's otherwise too close to tell if one is within that margin. Signs are counted likewise. A percentage is null where the mean size is within the margin. Agreement between methods doesn't show that they're right.", "quantities": [{"quantity": "adsorption energy, in eV", "methods_and_checks": ["Plane-wave PAW DFT, with one adsorbate in a periodic slab's cell. A learned potential proposed the poses, r²SCAN+rVV10 relaxed the best, and the other functionals took its lowest structure, which they relaxed again on metals and left as it was elsewhere, so another form may be lower in them. Each value is for the lowest structure found in which the adsorbate stays whole, counted from the clean slab and the free adsorbate, and is negative for binding. A member that reacted in every start, or in effect in its lowest structure, is missing. Reactions weren't searched for and no barrier was calculated, so a member with no remark on a lower product may be only metastable too. Members can also differ in their cell, as each one's coverage shows, and unlike surfaces in their slab's thickness and in how fully they're ended."], "members": [{"member": "HF", "note": "0.6 per nm²; F bonded to the surface's In at 2.16 Å, hydrogen-bonded; its class is unchecked against measurements", "r²SCAN+rVV10": -1.19, "rev-vdW-DF2": -0.97, "RPBE-D3": -0.77, "HSE06-D3": -1.03, "ωB97M-V": -1.12}, {"member": "HCl", "note": "0.6 per nm²; hydrogen-bonded; the search also met a lower product of a reaction, at -1.17 eV in r²SCAN+rVV10; its class is unchecked against measurements", "r²SCAN+rVV10": -0.47, "rev-vdW-DF2": -0.37, "RPBE-D3": -0.32, "HSE06-D3": -0.41, "ωB97M-V": -0.44}, {"member": "HBr", "note": "0.6 per nm²; Br bonded to the surface's In at 2.89 Å; the search also met a lower product of a reaction, at -1.69 eV in r²SCAN+rVV10; its class is unchecked against measurements", "r²SCAN+rVV10": -0.59, "rev-vdW-DF2": -0.48, "RPBE-D3": -0.37, "HSE06-D3": -0.57, "ωB97M-V": -0.57}], "agreement": {"margin": 0.05, "all methods": {"on_each_member's_sign": {"agree": 3, "disagree": 0}, "on_each_pair's_order": {"agree": 2, "disagree": 0, "too_close_to_tell": 1}}, "rev-vdW-DF2 against r²SCAN+rVV10": {"on_each_member's_sign": {"agree": 3, "disagree": 0}, "on_each_pair's_order": {"agree": 3, "disagree": 0}, "mean_difference": 0.143, "mean_absolute_difference_as_percent_of_the_mean_size": 19.1, "mean_absolute_difference_in_changes_between_members_as_percent_of_their_mean_size": 16.7}, "RPBE-D3 against r²SCAN+rVV10": {"on_each_member's_sign": {"agree": 3, "disagree": 0}, "on_each_pair's_order": {"agree": 2, "disagree": 0, "too_close_to_tell": 1}, "mean_difference": 0.263, "mean_absolute_difference_as_percent_of_the_mean_size": 35.1, "mean_absolute_difference_in_changes_between_members_as_percent_of_their_mean_size": 37.5}, "HSE06-D3 against r²SCAN+rVV10": {"on_each_member's_sign": {"agree": 3, "disagree": 0}, "on_each_pair's_order": {"agree": 3, "disagree": 0}, "mean_difference": 0.08, "mean_absolute_difference_as_percent_of_the_mean_size": 10.7, "mean_absolute_difference_in_changes_between_members_as_percent_of_their_mean_size": 19.4}, "ωB97M-V against r²SCAN+rVV10": {"on_each_member's_sign": {"agree": 3, "disagree": 0}, "on_each_pair's_order": {"agree": 3, "disagree": 0}, "mean_difference": 0.04, "mean_absolute_difference_as_percent_of_the_mean_size": 5.3, "mean_absolute_difference_in_changes_between_members_as_percent_of_their_mean_size": 6.9}}}]}